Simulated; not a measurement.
{"reaction": "SiCl4 + GeH3 → SiCl3 + GeH3Cl", "what": "Abstraction in the gas: GeH3 takes Cl from Si.", "about": "One reaction of two uncharged molecules in the gas. The first is a precursor for atomic layer or chemical vapour deposition, a fragment of one or the product of its earlier exchanges, and the other a co-reactant, etchant, by-product or radical that it may meet. Such reactions run where doses overlap, and are only analogues of those on a surface. The reaction was listed by rule, so the same pair may react faster in another way, and its molecules may never have been made. Each is taken as a monomer, though some, such as BH3 and many of Al's, dimerise. Formulas show which atoms are joined, and no multiple bonds.", "method": {"program": "PySCF 2.15.1, in Gaussian basis sets with density fitting. Elements beyond Kr have scalar-relativistic core potentials, and lighter ones no relativity.", "search": "The learned potential OrbMol-v2 searched each molecule's shapes, conformers and spins. It sought the path from random guesses with the bonds half made, and by drawing the free molecules together, and followed each saddle down on both sides. Isomers of one complex are taken to interconvert freely.", "structures": "The lowest few forms of each molecule and the lowest path's saddles were relaxed in ωB97X-D3(BJ), in def2-TZVP with def2-SVP on C and H. So were that path's intermediates, and the reactants' complex and the deepest one where the potential binds them by over 34 kJ/mol, in one whole spin. That functional also gave the harmonic vibrations (by finite differences), the dipoles, the Mayer bond orders and the Hirshfeld charges, whose free atoms are spherical, spin-restricted Hartree–Fock ones.", "energies": "Single points on those structures in def2-TZVPD, with no counterpoise correction. ωB97M-V is the main method, and each molecule has the spin that is lowest in it. Open shells are unrestricted, and so is a singlet saddle, pair's complex or molecule with a partly filled d shell, where ωB97X-D3(BJ) finds that lower. Those states were tested for stability only in that functional, from which the others start. The d⁰ molecules of Cr, Ru and Os were tested too, unless a doubt says otherwise, but are taken as open shells only where all four functionals prefer that by 8 kJ/mol or more, since exact exchange favours it. Other singlet molecules are restricted and untested. r²SCAN has no exact exchange, and usually puts barriers too low. Spin–orbit coupling is left out, but for the levels of free O, OH and halogen atoms, which are from separate first-order PBE0 runs in our DFT code.", "CCSD(T)": "On restricted Hartree–Fock orbitals with a frozen core, in def2-TZVPP, plus MP2's change on going to def2-QZVPP. It isn't extrapolated to a complete basis. Transition metals' outer s and p shells, and the d shells of Ga to Br and In to I, are correlated in these valence bases with no counterpoise correction, which overbinds their saddles and complexes (by up to 26 kJ/mol, or 39%, in a few tests in MP2).", "thermal_terms": "Ideal gases at 1 bar, of rigid rotors with unscaled harmonic vibrations, each in one conformer. The entropy of modes under about 100 cm⁻¹ is damped by Grimme's formula. All the methods share these terms.", "rates": "Transition-state theory from the free reactants over each saddle, with Eckart's tunnelling. That is in series with their meeting, as hard spheres 5 Å across, and with the products' parting, by detailed balance with such a meeting (or for a single product, with its falling apart at kT/h). They're forward rates, in the limit of high pressure, with any complex in a steady state. An error of 10 kJ/mol changes one eightfold at 300 °C. The shared entropies' error can be tenfold too, and isn't in the spread."}, "known_errors": ["Against measurements on small molecules, ωB97M-V missed three of our five marks. Its reaction enthalpies are off by 7 kJ/mol on average (8%) in 27 cases with no transition metal, which passed, and by 20 (24%) in 14 with one, which missed. Its 16 rates of abstraction are off threefold on average, which passed. Its 12 other rates are off twentyfold, and their changes between like cases by 106%, which missed. The worst are its only two of transition metals: Ti(NMe2)4 with NH3 is ten million times too slow, for no known reason, and Fe(CO)4 with H2, which changes spin, 20,000 times too fast. Its 20 activation energies are off by 7 kJ/mol (42%), which missed. In that order CCSD(T), which lacks that Ti case, is off by 6%, 16%, elevenfold, eightfold and 21%. Four more cases have no calculated rate. Nearly all the rates are of silanes and germanes, and none is of Mo, W, Ru, Rh or Ir, nor of an exchange between centres, a silylation, an addition to an oxo or a transfer of O.", "In 47 random cases with a rate, most of them small, a separate search from other random starts gave one over ten times higher in 1 (2%), by 300,000 times, and over ten times lower in 2.", "DFT refines only the potential's lowest saddle for a stage, unless that fails. "], "molecules": {"SiCl4": {"spin": "singlet", "reacting_bonds": ["Si–Cl 2.02 Å, order 1.25"], "charges_e": ["Si +0.34"], "dipole_D": 0.01, "symmetry_number": 12}, "GeH3": {"spin": "doublet", "dipole_D": 0.02, "symmetry_number": 3}, "SiCl3": {"spin": "doublet", "dipole_D": 0.59, "symmetry_number": 3}, "GeH3Cl": {"spin": "singlet", "reacting_bonds": ["Ge–Cl 2.15 Å, order 1.01"], "charges_e": ["Ge +0.33"], "dipole_D": 2.04, "symmetry_number": 3}}, "reaction_enthalpy_at_298_K_kJ_mol": {"ωB97M-V": 56.2, "PW6B95-D3(BJ)": 41.0, "PBE0-D3(BJ)": 41.3, "r²SCAN-D4": 42.2, "CCSD(T)": 50.3, "range": "15.2 kJ/mol, 33% of their mean size", "signs": "agree"}, "of_which_zero_point_kJ_mol": 5.8, "reaction_entropy_at_298_K_J_mol_K": 22.6, "ωB97M-V_reaction_free_energy_at_1_bar_kJ_mol": {"100 °C": 47.7, "200 °C": 45.5, "300 °C": 43.4, "400 °C": 41.3}, "paths": [{"whole_spin": "doublet", "tries": 192, "path": "The lowest found. A lower one may exist.", "stages": [{"saddle_between": "the reactants' complex and the products' complex, by descents in DFT", "imaginary_mode_cm-1": "383i", "enthalpy_over_the_free_reactants_at_298_K_kJ_mol": {"ωB97M-V": 90.1, "PW6B95-D3(BJ)": 67.5, "PBE0-D3(BJ)": 63.5, "r²SCAN-D4": 60.7, "CCSD(T)": 90.4, "range": "29.7 kJ/mol, 40% of their mean size", "signs": "agree"}, "of_which_zero_point_kJ_mol": 2.7, "entropy_at_298_K_J_mol_K": -113.8, "parting": ["Si–Cl 2.37 Å, order 0.67"], "forming": ["Ge–Cl 2.39 Å, order 0.60"], "other_bonds_between_the_two": ["Si–Ge 4.75 Å, order 0.14"], "charge_on_the_first_reactants_atoms_e": -0.14, "spin_on_them": 0.61, "structure_Å": "Cl 0.00 0.00 0.00; Si -1.76 1.02 0.07; Cl -1.47 3.22 -0.76; Cl -2.41 1.09 2.00; Cl -3.14 0.03 -1.06; Ge -1.20 5.45 -1.57; H -0.01 5.42 -2.54; H -2.51 5.82 -2.27; H -0.92 6.33 -0.34"}]}], "rates": {"°C": [100, 200, 300, 400], "log10_rate_constant_cm3_per_molecule_and_s": {"ωB97M-V": [-25.1, -22.4, -20.6, -19.4], "PW6B95-D3(BJ)": [-21.9, -19.9, -18.6, -17.6], "PBE0-D3(BJ)": [-21.4, -19.4, -18.2, -17.3], "r²SCAN-D4": [-21.0, -19.1, -17.9, -17.1], "CCSD(T)": [-25.1, -22.4, -20.6, -19.4], "range": [4.1, 3.3, 2.7, 2.3]}, "ωB97M-V_log10_chance_per_collision": [-15.6, -12.9, -11.2, -10.0], "ωB97M-V_limited_at_300_°C_by": "a saddle", "ωB97M-V_tunnelling_factor_at_the_highest_saddle": [1.1, 1.1, 1.0, 1.0]}, "run_times": ["search over shapes, conformers and spins, with the learned potential OrbMol-v2, 4 runs (4 to 5 atoms): 10 to 13 s each on 4 vCPUs (AMD EPYC, Intel Xeon).", "ωB97X-D3(BJ) relaxations and vibrations, and single points in four functionals, in PySCF (5 atoms): 105 s on 8 vCPUs (AMD EPYC).", "ωB97X-D3(BJ) relaxations and vibrations, and single points in four functionals, in PySCF, 3 runs (4 to 5 atoms): 32 to 217 s each on 4 vCPUs (AMD EPYC).", "search for a reaction's path, with the learned potential OrbMol-v2, 2 runs (9 atoms): 124 to 255 s each on 16 vCPUs (AMD EPYC).", "ωB97X-D3(BJ) saddle search and vibrations, and single points in four functionals, in PySCF (9 atoms): 2,259 s on 8 vCPUs (AMD EPYC).", "CCSD(T) in a triple-zeta basis, and MP2 in that and a quadruple-zeta one, in PySCF (9 atoms): 4,376 s on 16 vCPUs (Intel Xeon).", "CCSD(T) in a triple-zeta basis, and MP2 in that and a quadruple-zeta one, in PySCF, 2 runs (4 to 5 atoms): 164 to 302 s each on 8 vCPUs (AMD EPYC).", "CCSD(T) in a triple-zeta basis, and MP2 in that and a quadruple-zeta one, in PySCF, 2 runs (4 to 5 atoms): 41 to 65 s each on 4 vCPUs (AMD EPYC)."]}